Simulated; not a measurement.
{"series": "Core-level shifts of the host's atoms around a guest on a site of O in quartz-type GeO₂", "what_changes": "the guest and the charge, and with them at times the shape or the kind of site", "about": "These values are gathered from the members' own records, and the series may have further members that aren't given here. A pair of members is compared in the methods that have both. The methods disagree on it if two put it in opposite orders, each by more than any stated margin, and it's otherwise too close to tell if one is within that margin. Signs are counted likewise. A percentage is null where the mean size is within the margin. Agreement between methods doesn't show that they're right.", "quantities": [{"quantity": "the Ge 2p shift of the defect's own Ge, or else of the one whose bonds it changes most, or if our count of bonds finds none, of the one within 5.5 Å that has the largest initial-state shift, against its own site in the perfect crystal (or, if it's on none, the mean of the sites), in eV", "methods_and_checks": ["Each is a ΔSCF shift in VASP, with a whole core hole, on r²SCAN's structure in a cell of 126 sites, and is positive for a higher binding energy. A small v is a vacancy. This method missed its lab check: r²SCAN's shifts of hosts' atoms were a mean 56% off those measured for the same bonds at surfaces, at interfaces and in films, mostly too large at charged defects and too small at neutral ones, and its shifts of guests were 89% off. That of Si–H in silicon had the wrong sign, and no metal's line was checked."], "members": [{"member": "F_O(+1)", "note": "The Ge is on or near a site of its own, 1.9 Å from the nearest part of the defect, and has 3 O at 1.71 to 1.72 Å and 1 F at 1.92 Å.", "r²SCAN": 1.61, "HSE06": 1.7, "PBEsol": 1.52}, {"member": "F_O(-1)", "note": "The Ge is on or near a site of its own, 1.3 Å from the nearest part of the defect, and has 3 O at 1.79 to 1.86 Å, 1 F at 1.88 Å and 1 Ge at 2.48 Å.", "r²SCAN": -1.31, "HSE06": -1.33, "PBEsol": -1.28}, {"member": "N_O(-1)", "note": "The Ge is on or near a site of its own, 1.8 Å from the nearest part of the defect, and has 1 N at 1.75 Å and 3 O at 1.79 to 1.80 Å.", "r²SCAN": -1.71, "HSE06": -1.75, "PBEsol": -1.63}, {"member": "S_O(0)", "note": "The Ge is on or near a site of its own, 2.2 Å from the nearest part of the defect, and has 3 O at 1.75 to 1.76 Å and 1 S at 2.17 Å.", "r²SCAN": -0.16, "HSE06": -0.16, "PBEsol": -0.16}], "agreement": {"margin": 0.1, "all methods": {"on_each_member's_sign": {"agree": 4, "disagree": 0}, "on_each_pair's_order": {"agree": 6, "disagree": 0}}, "HSE06 against r²SCAN": {"on_each_member's_sign": {"agree": 4, "disagree": 0}, "on_each_pair's_order": {"agree": 6, "disagree": 0}, "mean_difference": 0.0075, "mean_absolute_difference_as_percent_of_the_mean_size": 3.1, "mean_absolute_difference_in_changes_between_members_as_percent_of_their_mean_size": 3.7}, "PBEsol against r²SCAN": {"on_each_member's_sign": {"agree": 4, "disagree": 0}, "on_each_pair's_order": {"agree": 6, "disagree": 0}, "mean_difference": 0.005, "mean_absolute_difference_as_percent_of_the_mean_size": 4.2, "mean_absolute_difference_in_changes_between_members_as_percent_of_their_mean_size": 4.9}}}, {"quantity": "the O 1s shift of any O that is bonded to H, or else of the defect's own O, or else of the one whose bonds it changes most, or if our count of bonds finds none, of the one within 5.5 Å that has the largest initial-state shift, against its own site in the perfect crystal (or, if it's on none, the mean of the sites), in eV", "methods_and_checks": ["Each is a ΔSCF shift in VASP, with a whole core hole, on r²SCAN's structure in a cell of 126 sites, and is positive for a higher binding energy. A small v is a vacancy. This method missed its lab check: r²SCAN's shifts of hosts' atoms were a mean 56% off those measured for the same bonds at surfaces, at interfaces and in films, mostly too large at charged defects and too small at neutral ones, and its shifts of guests were 89% off. That of Si–H in silicon had the wrong sign, and no metal's line was checked."], "members": [{"member": "F_O(+1)", "note": "The O is on or near a site of its own, 2.8 Å from the nearest part of the defect, and has 2 Ge at 1.72 to 1.78 Å. It was chosen for its initial-state shift.", "r²SCAN": 1.12, "HSE06": 1.16, "PBEsol": 1.09}, {"member": "F_O(-1)", "note": "The O is on or near a site of its own, 2.7 Å from the nearest part of the defect, and has 2 Ge at 1.73 to 1.86 Å. It was chosen for its initial-state shift.", "r²SCAN": -1.62, "HSE06": -1.67, "PBEsol": -1.56}, {"member": "N_O(-1)", "note": "The O is on or near a site of its own, 3.0 Å from the nearest part of the defect, and has 2 Ge at 1.73 to 1.80 Å. It was chosen for its initial-state shift.", "r²SCAN": -1.11, "HSE06": -1.13, "PBEsol": -1.08}, {"member": "S_O(0)", "note": "The O is on or near a site of its own, 3.0 Å from the nearest part of the defect, and has 2 Ge at 1.75 Å. It was chosen for its initial-state shift.", "r²SCAN": -0.23, "HSE06": -0.24, "PBEsol": -0.22}], "agreement": {"margin": 0.1, "all methods": {"on_each_member's_sign": {"agree": 4, "disagree": 0}, "on_each_pair's_order": {"agree": 6, "disagree": 0}}, "HSE06 against r²SCAN": {"on_each_member's_sign": {"agree": 4, "disagree": 0}, "on_each_pair's_order": {"agree": 6, "disagree": 0}, "mean_difference": -0.01, "mean_absolute_difference_as_percent_of_the_mean_size": 2.9, "mean_absolute_difference_in_changes_between_members_as_percent_of_their_mean_size": 3.1}, "PBEsol against r²SCAN": {"on_each_member's_sign": {"agree": 4, "disagree": 0}, "on_each_pair's_order": {"agree": 6, "disagree": 0}, "mean_difference": 0.0175, "mean_absolute_difference_as_percent_of_the_mean_size": 3.2, "mean_absolute_difference_in_changes_between_members_as_percent_of_their_mean_size": 3.2}}}]}